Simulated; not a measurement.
{"property": "segregation of a dopant, solute or vacancy to a planar fault", "host": "GaAs", "host_structure": "zinc-blende", "fault": "extrinsic stacking fault on (1 1 1)", "guest": "O on a site of As, at a charge of +1", "series": ["Guests on sites of As at the extrinsic stacking fault on (1 1 1) in zinc-blende GaAs"], "definition": "A segregation energy is that of the cell with the guest at a site, less that with it at the reference, 11.1 Å from the fault's middle. A negative one means that the fault binds the guest. The cell has a uniform background of opposite charge, and no free carriers. The record is for this charge alone, which needn't be the stable one. The fault is polar: in r²SCAN an electron's potential energy steps by +0.003 eV across it, as the height rises towards the cation face. So a positive guest lies 0.003 eV higher anywhere below the fault, until free carriers screen the step. Its energies are shifted to count from the crystal on the other side, with the repeated cell's own field taken out. Every method takes r²SCAN's step, so they agree more than they otherwise would. ", "method": "r²SCAN in VASP 6.6.1, with plane waves and PAW, in a fixed periodic cell of 168 sites, in which the faults lie 23 Å apart and the guest 13.9 Å from its images. The learned potential PET-MAD, which knows no charge, relaxed 24 starts, with the guest or its neighbours pushed off each site. r²SCAN relaxed every atom, from each ideal site and from a form off it, and from six pushes of the guest or a neighbour, shaken and without symmetry. It took the PAW files As, Ga and O, and our own optimiser moved the atoms. Any Bader charges are critic2's, on VASP's grid, and any moments are within the PAW spheres. The plane waves had a cutoff of 500 eV, with Gaussian smearing of 0.01 eV, and energies are taken to zero width. The k-mesh was 2×2×1, shifted off Γ. Each final structure was run with and without spin, unless it had closed shells and a gap of over 0.4 eV, and the lower state kept. HSE06 and PBEsol repeated the main sites as single points on r²SCAN's structures, at 500 and 500 eV. The structures were scaled by 1.002 for PBEsol, which brings the pure host to that functional's own volume. HSE06 began from r²SCAN's spin, at the one k-point (¼, ¼, ¼) and with a coarser grid for the orbitals, and its energies add r²SCAN's change from those to its own mesh and grid. There is no spin–orbit coupling, and no vibration or temperature. Neighbours are listed out to 3.00 Å, or to 1.22 times the nearest one's distance if that is more. The clean fault's and the perfect crystal's values are from smaller cells, with their own meshes and cutoffs. VASP's warning BRMIX is harmless where it comes from starting a charged cell with neutral atoms' densities.", "known_errors": "No segregation energy has been checked against a measurement. Wider or longer cells moved ten guests' energies by 0.003 eV (3%) on average, and at most by 0.019. A search with about three times the starts, and harder shakes, changed one of 32 cases drawn at random by over 0.01 eV: an interstitial H, by 0.08. None of those guests had a lone pair. Any checks and tests that are quoted were made in another program, our DFT code, on like cells. On 33 cases in semiconductors, the two programs' segregation energies differed on average by 0.005 eV (2%) in r²SCAN and 0.004 (2%) in HSE06, and at most by 0.04 of 1.5 eV.", "segregation_energy_on_the_site_nearest_the_fault's_middle_eV": {"r2SCAN": 0.021, "HSE06": 0.018, "PBEsol": 0.021}, "agreement": "The methods agree on the sign. They span 0.003, or 15% of their mean size.", "lowest_site_near_the_fault": {"height_ang": -2.05, "segregation_energy_eV": {"r2SCAN": -0.049, "HSE06": -0.056, "PBEsol": -0.055}}, "sites": [{"height_ang": 1.23, "segregation_energy_eV": {"r2SCAN": 0.021, "HSE06": 0.018, "PBEsol": 0.021}, "r2SCAN": {"without_the_guest": {"stacking": "cubic", "neighbours_ang": "4 Ga at 2.457"}, "neighbours_ang": "3 Ga at 2.022", "move_off_the_site_ang": 0.49, "bader_charge_e": -1.2, "gap_on_a_mesh_that_misses_the_band_edges_eV": 1.13}}, {"height_ang": -2.05, "segregation_energy_eV": {"r2SCAN": -0.049, "HSE06": -0.056, "PBEsol": -0.055}, "r2SCAN": {"without_the_guest": {"stacking": "hexagonal", "neighbours_ang": "3 Ga at 2.457, 1 Ga at 2.469"}, "neighbours_ang": "3 Ga at 2.017", "move_off_the_site_ang": 0.52, "bader_charge_e": -1.2, "gap_on_a_mesh_that_misses_the_band_edges_eV": 1.2}}, {"height_ang": 4.52, "segregation_energy_eV": {"r2SCAN": -0.048}, "r2SCAN": {"without_the_guest": {"stacking": "hexagonal", "neighbours_ang": "3 Ga at 2.457, 1 Ga at 2.470"}, "neighbours_ang": "3 Ga at 2.017", "move_off_the_site_ang": 0.54, "bader_charge_e": -1.2, "gap_on_a_mesh_that_misses_the_band_edges_eV": 1.17}}, {"height_ang": -5.34, "segregation_energy_eV": {"r2SCAN": 0.011}, "r2SCAN": {"without_the_guest": {"stacking": "cubic", "neighbours_ang": "4 Ga at 2.458"}, "neighbours_ang": "2 Ga at 2.020, 1 Ga at 2.024", "move_off_the_site_ang": 0.49, "bader_charge_e": -1.2, "gap_on_a_mesh_that_misses_the_band_edges_eV": 1.1}}, {"height_ang": -8.62, "segregation_energy_eV": {"r2SCAN": 0.002}, "r2SCAN": {"without_the_guest": {"stacking": "cubic", "neighbours_ang": "4 Ga at 2.456"}, "neighbours_ang": "3 Ga at 2.022", "move_off_the_site_ang": 0.49, "bader_charge_e": -1.2, "gap_on_a_mesh_that_misses_the_band_edges_eV": 1.13}}, {"height_ang": 11.07, "role": "the reference", "stands_at_eV": 0.0, "r2SCAN": {"without_the_guest": {"stacking": "cubic", "neighbours_ang": "4 Ga at 2.456"}, "neighbours_ang": "3 Ga at 2.021", "move_off_the_site_ang": 0.48, "bader_charge_e": -1.2, "gap_on_a_mesh_that_misses_the_band_edges_eV": 1.12}}], "clean_fault_r2SCAN": {"energy_mJ_per_m2": 49.5, "expansion_along_the_normal_ang": 0.04, "volume_for_each_site_ang3": 22.85}, "perfect_crystal_r2SCAN": {"space_group": "F-43m (216)", "unstrained_cell_to_which_the_indices_refer": {"a_ang": 5.672, "b_ang": 5.672, "c_ang": 5.672, "alpha": 90.0, "beta": 90.0, "gamma": 90.0}, "bulk_modulus_at_fixed_shape_and_sites_GPa": 74, "unstrained_gap_on_its_own_denser_mesh_eV": 0.98}, "structures_r2SCAN": {"about": "The atoms are those nearest the guest, in Å from it, with z along the fault's normal.", "cell_ang": [[12.032, -6.947, 0.0], [0.0, 13.893, 0.0], [0.0, 0.0, 22.962]], "at_a_height_of_1.23_ang": ["O 0.000 0.000 0.000", "Ga 0.287 -1.827 0.814", "Ga -1.439 1.164 0.813", "Ga 0.271 0.159 -1.998", "Ga 2.780 1.607 1.141", "As -1.624 -3.217 0.126", "As -3.599 0.205 0.126", "As -1.640 -0.944 -3.083", "As 2.313 -0.900 -3.000", "As 0.374 2.458 -3.000", "As 2.336 -3.127 0.147", "As 0.403 -2.007 3.328", "As -1.538 1.355 3.327", "As -1.541 3.589 0.147", "Ga -3.635 -2.097 0.962", "Ga 0.392 0.228 4.293", "Ga -1.645 -3.270 -2.318", "Ga -3.657 0.215 -2.318", "As 4.456 0.208 0.139", "As 2.406 3.758 0.139", "As 2.434 1.407 3.514"], "at_the_reference": ["O 0.000 0.000 0.000", "Ga -0.286 1.825 0.817", "Ga 1.438 -1.159 0.817", "Ga -0.271 -0.154 -1.998", "Ga -2.779 -1.603 1.130", "As 3.597 -0.199 0.133", "As 1.624 3.217 0.133", "As 1.640 0.949 -3.080", "As 1.531 -1.340 3.318", "As -0.373 -2.453 -2.999", "As -0.398 1.999 3.317", "As -2.313 0.907 -2.999", "As 1.546 -3.583 0.150", "As -2.331 3.132 0.150", "Ga 3.633 2.099 0.974", "Ga 3.657 -0.209 -2.316", "Ga 1.646 3.274 -2.316", "As -2.405 -3.757 0.143", "As -4.458 -0.202 0.143", "As -2.421 -1.395 3.488"]}, "run_times": ["r²SCAN relaxation of the perfect crystal, in VASP (2 atoms): 119 s on 16 vCPUs (AMD EPYC).", "r²SCAN relaxation of a fault, with single points of it and of the perfect crystal, in VASP, 2 runs (14 to 32 atoms): 444 to 1,032 s each on 32 vCPUs (AMD EPYC).", "a search of a guest's sites and forms on the learned potential PET-MAD (168 atoms): 108 s on 16 vCPUs (AMD EPYC).", "r²SCAN runs of the wide cell without a guest, in VASP, 2 runs (168 atoms): 607 to 2,397 s each on 32 vCPUs (AMD EPYC, Intel Xeon).", "r²SCAN relaxation and single point of a guest at one site, in VASP, 48 runs (168 atoms): 3,570 to 21,301 s each on 32 vCPUs (AMD EPYC, Intel Xeon).", "HSE06 single points on r²SCAN's structures, in VASP, 3 runs (168 atoms): 3,108 to 3,636 s each on 32 vCPUs (AMD EPYC).", "PBEsol search for the perfect crystal's volume, in VASP (2 atoms): 22 s on 16 vCPUs (Intel Xeon).", "PBEsol single points on r²SCAN's structures, in VASP, 3 runs (168 atoms): 411 to 778 s each on 32 vCPUs (AMD EPYC)."]}